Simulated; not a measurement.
{"formula": "Fr2RbGaF6", "space_group": "Fm-3m", "property": "Bader charges", "method": {"name": "r²SCAN, with Bader's analysis of the density", "program": "our DFT code", "known_error": "In our tests on over 100 crystals, our DFT code's and VASP's mean charges of an element differed by 0.01 e in the median, and by about 0.3 e at most, in perchlorates, where our DFT code's match a calculation with all the electrons."}, "notes": ["A Bader charge is not an oxidation state: in a salt it's usually smaller, and in an alloy it also counts how the atoms share the space.", "Our own script averages the atoms' charges, and gives any maximum of the density on a bond between two like atoms of a non-metal or metalloid to those atoms.", "The values leave out spin–orbit coupling.", "The remaining notes are on the crystal's structure and ground state.", "Nearly all the compounds of Fr from which the hull is built are copies of like elements' compounds, so a missing competing phase is likelier than usual.", "The gap of a halide in r²SCAN is typically 25 to 35% too narrow, by our tests."], "structure": {"cell": {"a": 9.241}, "sites": [["Fr", "8c", 0.25, 0.25, 0.25], ["Rb", "4a", 0, 0, 0], ["Ga", "4b", 0.5, 0.5, 0.5], ["F", "24e", 0.2937, 0, 0]], "relaxed_in": "r²SCAN", "starting_structure": "a guess, made by putting other elements into another crystal's structure, with its cell estimated from like compounds, by learned potentials and a fit to DFT's volumes"}, "values": {"mean_charges_e": {"Fr": 0.94, "Rb": 0.9, "Ga": 2.18, "F": -0.83}, "mean_basin_volumes_Å3": {"Fr": 38.0, "Rb": 23.6, "Ga": 6.5, "F": 15.2}}, "ground_state": {"method": "r²SCAN", "program": "our DFT code", "energy_above_hull_meV_per_atom": 0, "magnetic_order": "none"}, "run_times": {"this_property": ["Our DFT code, r²SCAN single point with Bader charges (10 atoms, 6×6×6 k-mesh): 16 s on 4 vCPUs (Intel Xeon)."]}}